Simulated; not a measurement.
{"reaction": "RuOF4 + (CH3)3CNH2 → RuO((CH3)3CNH)F3 + HF", "what": "Protolysis in the gas: the (CH3)3CNH of (CH3)3CNH2 takes the place of F on Ru, and that leaves with its H.", "about": "One reaction of two uncharged molecules in the gas. The first is a precursor for atomic layer or chemical vapour deposition, a fragment of one or the product of its earlier exchanges, and the other a co-reactant, etchant, by-product or radical that it may meet. Such reactions run where doses overlap, and are only analogues of those on a surface. The reaction was listed by rule, so the same pair may react faster in another way, and its molecules may never have been made. Each is taken as a monomer, though some, such as BH3 and many of Al's, dimerise. Formulas show which atoms are joined, and no multiple bonds.", "method": {"program": "PySCF 2.15.1, in Gaussian basis sets with density fitting. Elements beyond Kr have scalar-relativistic core potentials, and lighter ones no relativity.", "search": "The learned potential OrbMol-v2 searched each molecule's shapes, conformers and spins. It sought the path from random guesses with the bonds half made, and by drawing the free molecules together, and followed each saddle down on both sides. Isomers of one complex are taken to interconvert freely.", "structures": "The lowest few forms of each molecule and the lowest path's saddles were relaxed in ωB97X-D3(BJ), in def2-TZVP with def2-SVP on C and H. So were that path's intermediates, and the reactants' complex and the deepest one where the potential binds them by over 34 kJ/mol, in one whole spin. That functional also gave the harmonic vibrations (by finite differences), the dipoles, the Mayer bond orders and the Hirshfeld charges, whose free atoms are spherical, spin-restricted Hartree–Fock ones.", "energies": "Single points on those structures in def2-TZVPD, with no counterpoise correction. ωB97M-V is the main method, and each molecule has the spin that is lowest in it. Open shells are unrestricted, and so is a singlet saddle, pair's complex or molecule with a partly filled d shell, where ωB97X-D3(BJ) finds that lower. Those states were tested for stability only in that functional, from which the others start. The d⁰ molecules of Cr, Ru and Os were tested too, unless a doubt says otherwise, but are taken as open shells only where all four functionals prefer that by 8 kJ/mol or more, since exact exchange favours it. Other singlet molecules are restricted and untested. r²SCAN has no exact exchange, and usually puts barriers too low. Spin–orbit coupling is left out, but for the levels of free O, OH and halogen atoms, which are from separate first-order PBE0 runs in our DFT code.", "thermal_terms": "Ideal gases at 1 bar, of rigid rotors with unscaled harmonic vibrations, each in one conformer. The entropy of modes under about 100 cm⁻¹ is damped by Grimme's formula. All the methods share these terms.", "rates": "Transition-state theory from the free reactants over each saddle, with Eckart's tunnelling. That is in series with their meeting, as hard spheres 5 Å across, and with the products' parting, by detailed balance with such a meeting (or for a single product, with its falling apart at kT/h). They're forward rates, in the limit of high pressure, with any complex in a steady state. An error of 10 kJ/mol changes one eightfold at 300 °C. The shared entropies' error can be tenfold too, and isn't in the spread."}, "known_errors": ["Against measurements on small molecules, ωB97M-V missed three of our five marks. Its reaction enthalpies are off by 7 kJ/mol on average (8%) in 27 cases with no transition metal, which passed, and by 20 (24%) in 14 with one, which missed. Its 16 rates of abstraction are off threefold on average, which passed. Its 12 other rates are off twentyfold, and their changes between like cases by 106%, which missed. The worst are its only two of transition metals: Ti(NMe2)4 with NH3 is ten million times too slow, for no known reason, and Fe(CO)4 with H2, which changes spin, 20,000 times too fast. Its 20 activation energies are off by 7 kJ/mol (42%), which missed. In that order CCSD(T), which lacks that Ti case, is off by 6%, 16%, elevenfold, eightfold and 21%. Four more cases have no calculated rate. Nearly all the rates are of silanes and germanes, and none is of Mo, W, Ru, Rh or Ir, nor of an exchange between centres, a silylation, an addition to an oxo or a transfer of O.", "In 47 random cases with a rate, most of them small, a separate search from other random starts gave one over ten times higher in 1 (2%), by 300,000 times, and over ten times lower in 2.", "DFT refines only the potential's lowest saddle for a stage, unless that fails. "], "molecules": {"RuOF4": {"spin": "singlet", "other_spins_over_it_kJ_mol": {"triplet": {"ωB97M-V": 39.7, "PW6B95-D3(BJ)": 29.9, "PBE0-D3(BJ)": 22.1, "r²SCAN-D4": 12.0}}, "reacting_bonds": ["Ru–F 1.83 Å, order 0.83"], "charges_e": ["Ru +1.00"], "dipole_D": 2.36, "symmetry_number": 4}, "(CH3)3CNH2": {"spin": "singlet", "reacting_bonds": ["H–N 1.02 Å, order 0.99"], "dipole_D": 1.29, "symmetry_number": 1}, "RuO((CH3)3CNH)F3": {"spin": "singlet", "reacting_bonds": ["Ru–N 1.81 Å, order 1.24"], "charges_e": ["Ru +0.90"], "dipole_D": 5.03, "symmetry_number": 1}, "HF": {"spin": "singlet", "reacting_bonds": ["H–F 0.93 Å, order 0.97"], "dipole_D": 1.9, "symmetry_number": 1}}, "reaction_enthalpy_at_298_K_kJ_mol": {"ωB97M-V": -99.8, "PW6B95-D3(BJ)": -109.7, "PBE0-D3(BJ)": -109.7, "r²SCAN-D4": -98.2, "range": "11.5 kJ/mol, 11% of their mean size", "signs": "agree"}, "of_which_zero_point_kJ_mol": -6.4, "reaction_entropy_at_298_K_J_mol_K": -25.5, "ωB97M-V_reaction_free_energy_at_1_bar_kJ_mol": {"100 °C": -89.9, "200 °C": -86.9, "300 °C": -84.0, "400 °C": -81.2}, "paths": [{"whole_spin": "singlet", "tries": 176, "path": "The lowest found. A lower one may exist.", "stages": [{"saddle_between": "the reactants' complex and the products' complex, by descents on the potential, whose saddle is like this one", "imaginary_mode_cm-1": "742i", "enthalpy_over_the_free_reactants_at_298_K_kJ_mol": {"ωB97M-V": -52.4, "PW6B95-D3(BJ)": -51.6, "PBE0-D3(BJ)": -55.7, "r²SCAN-D4": -63.8, "range": "12.2 kJ/mol, 22% of their mean size", "signs": "agree"}, "of_which_zero_point_kJ_mol": -4.4, "entropy_at_298_K_J_mol_K": -182.1, "parting": ["Ru–F 2.24 Å, order 0.41", "H–N 1.29 Å, order 0.41"], "forming": ["Ru–N 2.00 Å, order 0.83", "H–F 1.14 Å, order 0.53"], "charge_on_the_first_reactants_atoms_e": -0.21, "structure_Å": "Ru 0.00 0.00 0.00; F 0.14 0.74 -2.11; F 0.68 1.71 0.29; F -0.50 -1.55 -0.91; F 1.71 -0.48 -0.45; O -0.42 -0.40 1.48; C -3.33 -0.50 0.35; H -2.70 -1.41 0.34; H -4.38 -0.82 0.26; H -3.21 0.01 1.32; C -2.97 0.42 -0.81; C -3.91 1.64 -0.83; H -3.88 2.17 0.14; H -4.94 1.31 -1.00; H -3.63 2.34 -1.63; C -3.05 -0.31 -2.15; H -4.07 -0.71 -2.30; H -2.83 0.37 -2.99; H -2.34 -1.15 -2.19; N -1.60 1.00 -0.65; H -1.60 1.87 -0.13; H -0.86 1.08 -1.70"}], "lowest_complexes_found": [{"what": "the products' complex", "enthalpy_over_the_free_reactants_at_298_K_kJ_mol": {"ωB97M-V": -135.0, "PW6B95-D3(BJ)": -143.1, "PBE0-D3(BJ)": -145.8, "r²SCAN-D4": -137.1, "range": "10.8 kJ/mol, 8% of their mean size", "signs": "agree"}, "entropy_at_298_K_J_mol_K": -153.5, "parting": ["Ru–F 3.77 Å, order 0.00", "H–N 2.76 Å, order 0.00"], "forming": ["Ru–N 1.80 Å, order 1.29", "H–F 0.95 Å, order 0.88"], "other_bonds_between_the_two": ["F–H 1.94 Å, order 0.12", "O–N 2.80 Å, order 0.19"], "charge_on_the_first_reactants_atoms_e": -0.25}, {"what": "the reactants' complex", "enthalpy_over_the_free_reactants_at_298_K_kJ_mol": {"ωB97M-V": -113.3, "PW6B95-D3(BJ)": -115.0, "PBE0-D3(BJ)": -113.1, "r²SCAN-D4": -125.0, "range": "11.9 kJ/mol, 10% of their mean size", "signs": "agree"}, "entropy_at_298_K_J_mol_K": -177.4, "parting": ["Ru–F 1.87 Å, order 0.78", "H–N 1.02 Å, order 0.94"], "forming": ["Ru–N 2.13 Å, order 0.60", "H–F 2.15 Å, order 0.00"], "charge_on_the_first_reactants_atoms_e": -0.32}]}], "rates": {"°C": [100, 200, 300, 400], "log10_rate_constant_cm3_per_molecule_and_s": {"ωB97M-V": [-9.6, -10.1, -10.9, -11.5], "PW6B95-D3(BJ)": [-9.6, -10.2, -11.0, -11.5], "PBE0-D3(BJ)": [-9.5, -9.9, -10.6, -11.2], "r²SCAN-D4": [-9.5, -9.5, -10.0, -10.6], "range": [0.1, 0.7, 1.0, 0.9]}, "ωB97M-V_log10_chance_per_collision": [-0.1, -0.7, -1.5, -2.1], "ωB97M-V_limited_at_300_°C_by": "a saddle", "ωB97M-V_tunnelling_factor_at_the_highest_saddle": [1.0, 1.0, 1.0, 1.0]}, "doubts": ["Some of these results are doubtful; see the notes after them."], "notes_on_the_results": {"doubts": ["Its highest saddle lies below the free reactants in electronic energy, where transition-state theory overstates the rate. No barrier was sought on the way into the complex before it."]}, "run_times": ["search over shapes, conformers and spins, with the learned potential OrbMol-v2, 4 runs (2 to 20 atoms): 12 to 159 s each on 4 vCPUs (AMD EPYC).", "ωB97X-D3(BJ) relaxations and vibrations, and single points in four functionals, in PySCF, 2 runs (6 to 20 atoms): 3,253 to 3,914 s each on 16 vCPUs (AMD EPYC, Intel Xeon).", "ωB97X-D3(BJ) relaxations and vibrations, and single points in four functionals, in PySCF, 2 runs (2 to 16 atoms): 10 to 340 s each on 4 vCPUs (AMD EPYC).", "search for a reaction's path, with the learned potential OrbMol-v2, 2 runs (22 atoms): 1,188 to 1,313 s each on 16 vCPUs (AMD EPYC).", "ωB97X-D3(BJ) saddle search and vibrations, and single points in four functionals, in PySCF (22 atoms): 1,641 s on 16 vCPUs (AMD EPYC).", "ωB97X-D3(BJ) relaxation of a complex, its vibrations, and single points in four functionals, in PySCF, 2 runs (22 atoms): 2,002 to 2,369 s each on 16 vCPUs (AMD EPYC)."]}